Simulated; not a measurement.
{"formula": "Nb10Ge6P", "space_group": "P-31m", "property": "orbital make-up of the electronic states", "method": {"name": "r²SCAN, with Löwdin's projections of the states", "program": "our DFT code", "known_error": "In our tests on 61 crystals, our DFT code and VASP agreed within 0.05 eV on a centre and 1 point on a share nine times in ten, but another choice of orbitals often changes a share by 10 to 60% of itself, and typically moves a centre by 0.1 eV, or by 0.3 for an early metal's d and 0.7 for a metal's p."}, "notes": ["Our DFT code projects the states on free atoms' orbitals, made orthogonal by Löwdin's method, and our own script averages over energy, so counts and shares are approximate.", "A shell's centre is the mean energy of the middle 80% of its filled states, over all its element's atoms, and its marks are the means around their 10% and 90% points. Its count includes its share of the bonds, so a formally empty shell has one too.", "Energies are from the Fermi level, and states are counted down to −17 eV. A shell may have gaps between its marks, so its centre is a mean and needn't be a level. Weight in a distant band can pull a mark far out, and the centre too.", "Densities of states are of both spins, and are converged to about 5%, except beside narrow peaks and in dips. Those at the Fermi level are averaged over about 0.1 eV, so beside a steep edge they take in its tail.", "The rest of the states lies in shells that aren't named, such as most elements' outer s, or in no orbital, as between the atoms. Most metals' empty p shells aren't projected on, so their neighbours' counts and shares take in part of that weight."], "values": {"filled_shells": {"Nb 4d": {"electrons_per_atom": 4.3, "centre_eV": -2.76, "lower_mark_eV": -6.6, "upper_mark_eV": -0.6}, "Ge 4s": {"electrons_per_atom": 1.2, "centre_eV": -9.77, "lower_mark_eV": -10.8, "upper_mark_eV": -6.6}, "Ge 4p": {"electrons_per_atom": 2.8, "centre_eV": -3.8, "lower_mark_eV": -6.0, "upper_mark_eV": -2.0}, "P 3p": {"electrons_per_atom": 3.4, "centre_eV": -4.97, "lower_mark_eV": -6.3, "upper_mark_eV": -2.9}}, "states_at_the_fermi_level_per_eV_per_atom": 0.51, "mean_states_per_eV_per_atom_in_ranges_from_the_fermi_level": {"−1.5 to 0 eV": 0.43, "−0.3 to 0 eV": 0.52, "0 to 0.3 eV": 0.44, "0 to 1.5 eV": 0.73}, "shares_at_the_fermi_level_percent": {"Nb 4d": 86, "Ge 4p": 7, "Ge 4s": 1, "P 3p": 1, "the rest": 5}, "states_at_the_fermi_level_per_eV_per_atom_of_its_element": {"Nb 4d": 0.74, "Ge 4s": 0.011, "Ge 4p": 0.1, "P 3p": 0.067}}, "structure": {"cell": {"a": 7.782, "c": 5.347}, "sites": [["Nb", "2c", "1/3", "2/3", 0], ["Nb", "2d", "1/3", "2/3", 0.5], ["Nb", "6k", 0.256, 0, 0.2622], ["Ge", "6k", 0.3944, 0, 0.7494], ["P", "1a", 0, 0, 0]], "relaxed_in": "r²SCAN", "starting_structure": "a guess, made by putting other elements into another crystal's structure, and relaxing or resizing it with learned potentials"}, "ground_state": {"method": "r²SCAN", "program": "our DFT code", "energy_above_hull_meV_per_atom": 0, "magnetic_order": "none"}, "notes_on_the_results": {"notes": ["Within 1.5 eV of the Fermi level the density of states, per eV and atom and averaged over about 0.1 eV, is highest (1.00) at +0.85 eV. Within 1.5 eV of the Fermi level it is lowest (0.35) at −0.40 eV."]}, "run_times": {"this_property": ["Our DFT code, r²SCAN single point with density of states (17 atoms, 252 k-points, 1,200-point k-mesh for the density of states): 39 s on 16 vCPUs (AMD EPYC)."]}}